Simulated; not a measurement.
{"series": "Slip in B2 NiGa", "what_changes": "the fault or slip", "about": "These values are gathered from the members' own records, and the series may have further members that aren't given here. A pair of members is compared in the methods that have both. The methods disagree on it if two put it in opposite orders, each by more than any stated margin, and it's otherwise too close to tell if one is within that margin. Signs are counted likewise. A percentage is null where the mean size is within the margin. Agreement between methods doesn't show that they're right.", "quantities": [{"quantity": "the highest energy on the straight path, in mJ/m²", "methods_and_checks": ["r²SCAN relaxed a member in the DFT code, with plane waves and PAW, and any other functional is a single point on that structure, scaled to its own volume but for HSE06 and TASK. The energy of slip hasn't been checked against measurements."], "members": [{"member": "slip by 1/2[1 -1 1] on (1 1 0)", "r2SCAN": 555.0, "PBEsol": 522.0, "RPBE": 423.0, "LDA": 558.0}, {"member": "slip by 1/2[1 1 -1] on (1 1 2)", "note": "The straight path is highest at its end, so no barrier holds the fault there. Before that it peaks near 0.5 of the vector, at about 561 mJ/m² in r²SCAN, and dips.", "r2SCAN": 725.0, "PBEsol": 690.0, "RPBE": 567.0, "LDA": 735.0}, {"member": "slip by [0 0 1] on (1 0 0)", "r2SCAN": 804.0, "PBEsol": 813.0, "RPBE": 597.0, "LDA": 820.0}, {"member": "slip by [0 0 1] on (1 1 0)", "r2SCAN": 779.0, "PBEsol": 745.0, "RPBE": 578.0, "LDA": 749.0}], "agreement": {"margin": 5.0, "all methods": {"on_each_member's_sign": {"agree": 4, "disagree": 0}, "on_each_pair's_order": {"agree": 6, "disagree": 0}}, "PBEsol against r2SCAN": {"on_each_member's_sign": {"agree": 4, "disagree": 0}, "on_each_pair's_order": {"agree": 6, "disagree": 0}, "mean_difference": -23.2, "mean_absolute_difference_as_percent_of_the_mean_size": 3.9, "mean_absolute_difference_in_changes_between_members_as_percent_of_their_mean_size": 16.6}, "RPBE against r2SCAN": {"on_each_member's_sign": {"agree": 4, "disagree": 0}, "on_each_pair's_order": {"agree": 6, "disagree": 0}, "mean_difference": -174.0, "mean_absolute_difference_as_percent_of_the_mean_size": 24.4, "mean_absolute_difference_in_changes_between_members_as_percent_of_their_mean_size": 33.5}, "LDA against r2SCAN": {"on_each_member's_sign": {"agree": 4, "disagree": 0}, "on_each_pair's_order": {"agree": 6, "disagree": 0}, "mean_difference": -0.25, "mean_absolute_difference_as_percent_of_the_mean_size": 2.1, "mean_absolute_difference_in_changes_between_members_as_percent_of_their_mean_size": 18.1}}}]}